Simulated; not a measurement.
{"reaction": "ZrH2F2 + SiH4 → ZrH3F + SiH3F", "what": "Exchange of ligands in the gas: F on Zr changes places with H on the Si of SiH4.", "about": "One reaction of two uncharged molecules in the gas. The first is a precursor for atomic layer or chemical vapour deposition, a fragment of one or the product of its earlier exchanges, and the other a co-reactant, etchant, by-product or radical that it may meet. Such reactions run where doses overlap, and are only analogues of those on a surface. The reaction was listed by rule, so the same pair may react faster in another way, and its molecules may never have been made. Each is taken as a monomer, though some, such as BH3 and many of Al's, dimerise. Formulas show which atoms are joined, and no multiple bonds.", "method": {"program": "PySCF 2.15.1, in Gaussian basis sets with density fitting. Elements beyond Kr have scalar-relativistic core potentials, and lighter ones no relativity.", "search": "The learned potential OrbMol-v2 searched each molecule's shapes, conformers and spins. It sought the path from random guesses with the bonds half made, and by drawing the free molecules together, and followed each saddle down on both sides. Isomers of one complex are taken to interconvert freely.", "structures": "The lowest few forms of each molecule and the lowest path's saddles were relaxed in ωB97X-D3(BJ), in def2-TZVP with def2-SVP on C and H. So were that path's intermediates, and the reactants' complex and the deepest one where the potential binds them by over 34 kJ/mol, in one whole spin. That functional also gave the harmonic vibrations (by finite differences), the dipoles, the Mayer bond orders and the Hirshfeld charges, whose free atoms are spherical, spin-restricted Hartree–Fock ones.", "energies": "Single points on those structures in def2-TZVPD, with no counterpoise correction. ωB97M-V is the main method, and each molecule has the spin that is lowest in it. Open shells are unrestricted, and so is a singlet saddle, pair's complex or molecule with a partly filled d shell, where ωB97X-D3(BJ) finds that lower. Those states were tested for stability only in that functional, from which the others start. The d⁰ molecules of Cr, Ru and Os were tested too, unless a doubt says otherwise, but are taken as open shells only where all four functionals prefer that by 8 kJ/mol or more, since exact exchange favours it. Other singlet molecules are restricted and untested. r²SCAN has no exact exchange, and usually puts barriers too low. Spin–orbit coupling is left out, but for the levels of free O, OH and halogen atoms, which are from separate first-order PBE0 runs in our DFT code.", "CCSD(T)": "On restricted Hartree–Fock orbitals with a frozen core, in def2-TZVPP, plus MP2's change on going to def2-QZVPP. It isn't extrapolated to a complete basis. Transition metals' outer s and p shells, and the d shells of Ga to Br and In to I, are correlated in these valence bases with no counterpoise correction, which overbinds their saddles and complexes (by up to 26 kJ/mol, or 39%, in a few tests in MP2).", "thermal_terms": "Ideal gases at 1 bar, of rigid rotors with unscaled harmonic vibrations, each in one conformer. The entropy of modes under about 100 cm⁻¹ is damped by Grimme's formula. All the methods share these terms.", "rates": "Transition-state theory from the free reactants over each saddle, with Eckart's tunnelling. That is in series with their meeting, as hard spheres 5 Å across, and with the products' parting, by detailed balance with such a meeting (or for a single product, with its falling apart at kT/h). They're forward rates, in the limit of high pressure, with any complex in a steady state. An error of 10 kJ/mol changes one eightfold at 300 °C. The shared entropies' error can be tenfold too, and isn't in the spread."}, "known_errors": ["Against measurements on small molecules, ωB97M-V missed three of our five marks. Its reaction enthalpies are off by 7 kJ/mol on average (8%) in 27 cases with no transition metal, which passed, and by 20 (24%) in 14 with one, which missed. Its 16 rates of abstraction are off threefold on average, which passed. Its 12 other rates are off twentyfold, and their changes between like cases by 106%, which missed. The worst are its only two of transition metals: Ti(NMe2)4 with NH3 is ten million times too slow, for no known reason, and Fe(CO)4 with H2, which changes spin, 20,000 times too fast. Its 20 activation energies are off by 7 kJ/mol (42%), which missed. In that order CCSD(T), which lacks that Ti case, is off by 6%, 16%, elevenfold, eightfold and 21%. Four more cases have no calculated rate. Nearly all the rates are of silanes and germanes, and none is of Mo, W, Ru, Rh or Ir, nor of an exchange between centres, a silylation, an addition to an oxo or a transfer of O.", "In 47 random cases with a rate, most of them small, a separate search from other random starts gave one over ten times higher in 1 (2%), by 300,000 times, and over ten times lower in 2.", "DFT refines only the potential's lowest saddle for a stage, unless that fails. "], "molecules": {"ZrH2F2": {"spin": "singlet", "reacting_bonds": ["Zr–F 1.89 Å, order 0.96"], "charges_e": ["Zr +0.87"], "dipole_D": 0.33, "symmetry_number": 2}, "SiH4": {"spin": "singlet", "reacting_bonds": ["Si–H 1.48 Å, order 0.96"], "charges_e": ["Si +0.29"], "dipole_D": 0.0, "symmetry_number": 12}, "ZrH3F": {"spin": "singlet", "reacting_bonds": ["Zr–H 1.85 Å, order 0.96"], "charges_e": ["Zr +0.79"], "dipole_D": 0.6, "symmetry_number": 3}, "SiH3F": {"spin": "singlet", "reacting_bonds": ["Si–F 1.61 Å, order 1.06"], "charges_e": ["Si +0.43"], "dipole_D": 1.32, "symmetry_number": 3}}, "reaction_enthalpy_at_298_K_kJ_mol": {"ωB97M-V": 116.8, "PW6B95-D3(BJ)": 118.7, "PBE0-D3(BJ)": 121.7, "r²SCAN-D4": 125.0, "CCSD(T)": 118.9, "range": "8.2 kJ/mol, 7% of their mean size", "signs": "agree"}, "of_which_zero_point_kJ_mol": -1.4, "reaction_entropy_at_298_K_J_mol_K": 7.5, "ωB97M-V_reaction_free_energy_at_1_bar_kJ_mol": {"100 °C": 114.0, "200 °C": 113.2, "300 °C": 112.5, "400 °C": 111.7}, "paths": [{"whole_spin": "singlet", "tries": 192, "path": "The lowest found. A lower one may exist.", "stages": [{"saddle_between": "the reactants' complex and the products' complex, by descents in DFT", "imaginary_mode_cm-1": "231i", "enthalpy_over_the_free_reactants_at_298_K_kJ_mol": {"ωB97M-V": 98.2, "PW6B95-D3(BJ)": 89.0, "PBE0-D3(BJ)": 92.8, "r²SCAN-D4": 92.2, "CCSD(T)": 98.2, "range": "9.2 kJ/mol, 10% of their mean size", "signs": "agree"}, "of_which_zero_point_kJ_mol": 9.8, "entropy_at_298_K_J_mol_K": -144.3, "parting": ["Zr–F 2.19 Å, order 0.34", "Si–H 1.68 Å, order 0.53"], "forming": ["Zr–H 1.98 Å, order 0.41", "Si–F 1.80 Å, order 0.65"], "other_bonds_between_the_two": ["Zr–Si 2.77 Å, order 0.31", "Zr–H 2.39 Å, order 0.14"], "charge_on_the_first_reactants_atoms_e": -0.06, "structure_Å": "Zr 0.00 0.00 0.00; F -1.60 -0.40 -1.43; F 0.76 -0.17 1.72; H 1.38 -0.51 -1.10; H -0.31 1.82 -0.14; Si -1.67 -2.07 -0.77; H -2.45 -2.98 0.13; H -0.17 -2.28 -0.70; H -2.10 -2.51 -2.12; H -1.51 -1.12 0.61"}], "lowest_complexes_found": [{"what": "the products' complex", "enthalpy_over_the_free_reactants_at_298_K_kJ_mol": {"ωB97M-V": 70.6, "PW6B95-D3(BJ)": 72.7, "PBE0-D3(BJ)": 76.5, "r²SCAN-D4": 76.2, "range": "5.9 kJ/mol, 8% of their mean size", "signs": "agree"}, "entropy_at_298_K_J_mol_K": -123.6, "parting": ["Zr–F 2.32 Å, order 0.20", "Si–H 2.63 Å, order 0.06"], "forming": ["Zr–H 1.87 Å, order 0.88", "Si–F 1.66 Å, order 0.83"], "charge_on_the_first_reactants_atoms_e": -0.09}]}], "rates": {"°C": [100, 200, 300, 400], "log10_rate_constant_cm3_per_molecule_and_s": {"ωB97M-V": [-27.7, -24.7, -22.7, -21.2], "PW6B95-D3(BJ)": [-26.5, -23.7, -21.8, -20.5], "PBE0-D3(BJ)": [-27.0, -24.1, -22.2, -20.8], "r²SCAN-D4": [-27.0, -24.0, -22.1, -20.8], "CCSD(T)": [-27.7, -24.7, -22.7, -21.2], "range": [1.2, 1.0, 0.9, 0.7]}, "ωB97M-V_log10_chance_per_collision": [-18.4, -15.4, -13.4, -12.0], "ωB97M-V_limited_at_300_°C_by": "a saddle", "ωB97M-V_tunnelling_factor_at_the_highest_saddle": [1.0, 1.0, 1.0, 1.0]}, "run_times": ["search over shapes, conformers and spins, with the learned potential OrbMol-v2, 4 runs (5 atoms): 11 to 17 s each on 4 vCPUs (AMD EPYC, Intel Xeon).", "ωB97X-D3(BJ) relaxations and vibrations, and single points in four functionals, in PySCF, 4 runs (5 atoms): 24 to 67 s each on 4 vCPUs (AMD EPYC).", "search for a reaction's path, with the learned potential OrbMol-v2, 2 runs (10 atoms): 288 to 360 s each on 16 vCPUs (AMD EPYC).", "ωB97X-D3(BJ) saddle search and vibrations, and single points in four functionals, in PySCF (10 atoms): 763 s on 8 vCPUs (AMD EPYC).", "ωB97X-D3(BJ) relaxation of a complex, its vibrations, and single points in four functionals, in PySCF (10 atoms): 288 s on 8 vCPUs (AMD EPYC).", "CCSD(T) in a triple-zeta basis, and MP2 in that and a quadruple-zeta one, in PySCF (10 atoms): 471 s on 8 vCPUs (AMD EPYC).", "CCSD(T) in a triple-zeta basis, and MP2 in that and a quadruple-zeta one, in PySCF, 4 runs (5 atoms): 18 to 118 s each on 4 vCPUs (AMD EPYC)."]}